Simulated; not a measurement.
{"material": "Cmcm ScGe(010) on I-42m Cu₂ZnGeSe₄(001)", "family": "metals on semiconductors and insulators", "design": {"substrate": "Cu2ZnGeSe4", "film": "ScGe", "fit": 1}, "method": "One abrupt interface between two stoichiometric slabs in vacuum, at 0 K, with the film strained to the substrate. Indices are on the axes of each space group's standard setting. Each crystal was relaxed beforehand in r²SCAN+rVV10 in VASP. The learned potential PET-MAD ranked its faces and endings, and with D3 chose the arrangement, and but for magnetic metals and some other magnets set the film's thinning and inner displacements and each slab's far face, which DFT holds as they are. r²SCAN+rVV10 in our DFT code (PAW, 480 eV, dipole correction) relaxed up to 6 Å on each side of the interface, and the same atoms of each slab alone, for up to three pairs of endings. The values are those of the pair with the highest work of separation less the cost of its two cuts, which is the potential's less what the bare slabs gain in DFT. Band edges are those of the unstrained bulk crystals in HSE06, plus any spin–orbit shift from r²SCAN in VASP, lined up by the atoms' potentials in each slab's middle, and followed to the interface along any field there.", "check_against_measurements": {"summary": "The barriers were compared with published measurements on 249 pairs, whatever face was measured and with a pair's two barriers related by its measured gap, and were 0.45 eV off for electrons and 0.53 for holes (root mean square), with the largest misses on wide gaps. Their differences between two substrates under one metal beat predicting none, though for electrons only narrowly without the gaps of over 5 eV, but those between two metals on one substrate didn't: they were 0.44 eV off against 0.38, though 70% of those measured at 0.2 eV or more had the right sign. The works were compared with those of 62 pairs, mostly from liquid drops on ceramics or glass and then raised by 28% (the median by which the solid metals' calculated surface energies exceed their liquids' measured surface tensions), and were 0.76 J/m² too high on average, most of all on nitrides, SiC and diamond, and their differences were worse than predicting none (1.04 against 0.54 J/m²). The dipole is unchecked. Where two metals' barriers were calculated to differ by 0.65 eV or more, the measured difference was typically a third of that, so a ranking of metals is the calculation's, and may not hold in real contacts. The 25 electron barriers that were calculated at 0.6 eV or less, with 1.5 eV or more for holes, were 0.5 eV too low on average. About a fifth of the library was added after this comparison: most of its magnets, ordered alloys and semimetals, every crystal of over 24 atoms, and those with Pr, Nd or a noble gas. Eleven electron barriers with those metals, seven of them Cr's, were then 0.77 eV off, or 0.43 without Cr on BN, which was 2.2 eV too low. Three more were stopped unfinished.", "properties": {"electron barrier": {"bar": "missed, with an error in a change of substrate of 0.63 eV, against a bar of 0.40 and 1.31 for predicting no change", "least_change_taken_as_resolved": "0.65 eV"}, "hole barrier": {"bar": "missed, with an error in a change of substrate of 0.80 eV, against a bar of 0.40 and 1.71 for predicting no change", "least_change_taken_as_resolved": "0.8 eV"}}, "failed": {"a barrier's change between two metals on one substrate": "an error of 0.44 eV, against a bar of 0.40 and 0.38 for predicting no change", "work of separation": "an error in a change of 1.04 J/m², against a bar of 0.45 and 0.54 for predicting no change"}}, "warnings": ["Nothing tests how far the two crystals would react in time, or whether this interface could be grown. Other faces, endings or oxygen contents can give very different values."], "caution": "Some of these results are doubtful; see the notes after them.", "substrate": {"formula": "Cu2ZnGeSe4", "space_group": "I-42m", "lattice_lengths_A": [5.562, 5.562, 11.136], "face": "(001)", "cells_in_the_ending": 1, "outer_planes_before_relaxing": "Cu, Se₂ at 1.3 Å, ZnGe at 2.8 Å (the cut goes through a plane of Cu₂, and leaves it partly filled, with Cu)", "on_the_relaxed_bare_face": "each element's outermost atom lies at a depth of 0.0 Å for Cu, 0.2 Å for Se, 1.6 Å for Zn and 1.7 Å for Ge", "hse06_gap_eV": 0.8, "r2scan_rvv10_gap_without_spin_orbit_coupling_eV": 0.11, "spin_orbit_coupling_included": true, "bare_ionisation_energy_eV": 5.18, "bare_electron_affinity_eV": 4.38}, "film": {"formula": "ScGe", "space_group": "Cmcm", "lattice_lengths_A": [4.009, 10.064, 3.758], "face": "(010)", "cells_in_the_ending": 1, "outer_planes_before_relaxing": "Sc, Ge at 0.5 Å, Ge at 2.3 Å, Sc at 2.7 Å", "on_the_relaxed_bare_face": "each element's outermost atom lies at a depth of 0.0 Å for Sc and 0.2 Å for Ge", "note": "The lattice lengths are the unstrained crystal's, and the bare levels the strained film's.", "bare_work_function_eV": 3.01}, "fit": "2 cells of ScGe(010) on 1 of Cu₂ZnGeSe₄(001), with [10-1] along [100], in 30.9 Å² and 56 atoms; the film is strained by +4.6% and −1.9% in the plane and −0.1% along its normal", "values": {"electron_barrier_eV": -0.08, "hole_barrier_eV": 0.88, "work_of_separation_J_per_m2": 1.51, "shortest_distance_across_A": 2.61, "interface_dipole_eV": -1.28}, "standard_errors": {"electron_barrier_eV": 0.2, "hole_barrier_eV": 0.2, "interface_dipole_eV": 0.2}, "definitions": {"electron_barrier_eV": "The substrate's conduction edge less the Fermi level.", "hole_barrier_eV": "The Fermi level less the substrate's valence edge.", "work_of_separation_J_per_m2": "The energy to part the interface into two relaxed slabs, with the film still strained.", "shortest_distance_across_A": "The shortest distance between an atom of the substrate and one of the film.", "interface_dipole_eV": "How far joining raises the film's levels against the substrate's, from where a common vacuum level puts them.", "standard_errors": "Rough allowances for tied endings, a field in a slab, charge in r²SCAN's bands or a semimetal's gap on the k-mesh. They aren't statistical, and leave out the method's own error."}, "search": ["the learned potential PET-MAD, with D3's dispersion, relaxed 32 placings, and has a work of separation of 1.64 J/m² for this one", "Cu₂ZnGeSe₄ ends, before relaxing and in one cell of its face, in Cu, Se₂ at 1.3 Å, ZnGe at 2.8 Å (the cut goes through a plane of Cu₂, and leaves it partly filled, with Cu)", "ScGe ends, before relaxing and in one cell of its face, in Sc, Ge at 0.5 Å, Ge at 2.3 Å, Sc at 2.7 Å"], "other_endings": [], "bonding": "shortest distance across 2.61 Å (Ge–Cu, the film's atom first); contacts within 1.17 times their covalent radii and 0.7 Å of both atoms' shortest: Ge–Cu 6.5 per nm² at 2.61 Å, Sc–Cu 6.5 per nm² at 2.65 Å, Sc–Se 6.5 per nm² at 2.72 Å", "structure": {"cell_A": [[5.562, 0.0, 0.0], [0.0, 5.562, 0.0], [0.0, 0.0, 50.4]], "symbols": "Cu Se Se Zn Ge Se Se Cu Cu Se Se Zn Ge Se Se Cu Cu Se Se Zn Ge Se Se Cu Cu Se Se Zn Ge Se Se Cu Sc Ge Ge Sc Sc Ge Ge Sc Sc Ge Ge Sc Sc Ge Ge Sc Sc Ge Ge Sc Sc Ge Ge Sc", "substrate_atoms": 32, "positions_from_the_learned_potential_A": [[2.78, 0.02, 7.65], [1.17, 4.06, 7.84], [4.4, 1.51, 7.84], [2.78, 2.78, 9.25], [5.56, 5.56, 9.31], [4.18, 4.2, 10.75], [1.37, 1.36, 10.75], [5.56, 2.78, 12.09], [2.78, 5.56, 12.09], [4.14, 1.42, 13.44], [1.42, 4.14, 13.44], [5.56, 5.56, 14.88], [2.78, 2.78, 14.88], [1.42, 1.42, 16.31], [4.14, 4.14, 16.31], [2.78, 5.56, 17.66], [5.56, 2.78, 17.66], [1.36, 4.2, 19.0], [4.2, 1.36, 19.0], [2.78, 2.78, 20.44], [5.56, 5.56, 20.44], [4.2, 4.2, 21.88], [1.36, 1.36, 21.88], [0.0, 2.78, 23.22], [2.78, 5.56, 23.24], [4.15, 1.43, 24.58], [1.41, 4.14, 24.58], [5.55, 5.56, 25.97], [2.77, 2.78, 26.04], [1.45, 1.3, 27.47], [4.09, 4.27, 27.47], [0.07, 2.86, 28.56], [0.1, 0.12, 42.75], [2.88, 0.11, 42.53], [1.5, 4.3, 40.61], [4.28, 4.29, 40.15], [1.51, 4.29, 37.89], [1.51, 1.51, 37.4], [2.9, 2.91, 35.61], [2.9, 0.13, 35.12], [0.11, 0.08, 32.84], [2.9, 0.14, 32.45], [1.3, 4.12, 30.44], [4.08, 4.3, 30.19], [2.88, 2.9, 42.75], [0.1, 2.9, 42.53], [4.28, 1.52, 40.61], [1.5, 1.51, 40.15], [4.29, 1.51, 37.89], [4.29, 4.29, 37.4], [0.12, 0.13, 35.61], [0.12, 2.91, 35.12], [2.85, 2.9, 32.85], [0.07, 2.87, 32.36], [4.3, 1.51, 30.53], [1.54, 1.35, 30.19]], "relaxed_positions_A": [[2.78, 0.02, 7.65], [1.17, 4.06, 7.84], [4.4, 1.51, 7.84], [2.78, 2.78, 9.25], [5.56, 5.56, 9.31], [4.18, 4.2, 10.75], [1.37, 1.36, 10.75], [5.56, 2.78, 12.09], [2.78, 5.56, 12.09], [4.14, 1.42, 13.44], [1.42, 4.14, 13.44], [5.56, 5.56, 14.88], [2.78, 2.78, 14.88], [1.42, 1.42, 16.31], [4.14, 4.14, 16.31], [2.78, 5.56, 17.66], [5.56, 2.78, 17.66], [1.36, 4.2, 19.0], [4.2, 1.36, 19.0], [2.78, 2.78, 20.44], [5.56, 5.56, 20.44], [4.2, 4.2, 21.88], [1.36, 1.36, 21.88], [0.01, 2.79, 23.21], [2.79, 5.57, 23.23], [4.16, 1.43, 24.56], [1.41, 4.15, 24.56], [5.57, 5.57, 25.96], [2.79, 2.79, 26.05], [1.44, 1.31, 27.49], [4.14, 4.29, 27.48], [0.03, 2.81, 28.63], [0.03, 0.04, 42.79], [2.81, 0.04, 42.57], [1.43, 4.22, 40.66], [4.21, 4.22, 40.19], [1.43, 4.22, 37.93], [1.43, 1.44, 37.45], [2.83, 2.84, 35.65], [2.83, 0.05, 35.17], [0.04, 0.05, 32.87], [2.82, 0.05, 32.46], [1.31, 4.12, 30.49], [4.07, 4.32, 30.2], [2.81, 2.82, 42.79], [0.03, 2.82, 42.57], [4.21, 1.44, 40.66], [1.43, 1.44, 40.19], [4.22, 1.44, 37.93], [4.22, 4.22, 37.45], [0.05, 0.06, 35.65], [0.05, 2.84, 35.17], [2.82, 2.83, 32.87], [0.04, 2.83, 32.43], [4.32, 1.53, 30.51], [1.56, 1.33, 30.2]], "largest_force_eV_per_A": 0.027}, "notes_on_the_results": {"known_limit": "Against measurements of liquid metals on crystals with a gap, this method's works of separation did worse than predicting no change. They are those of ideal, clean faces, and can be many times the measured ones, above all on diamond, SiC and nitrides. Our DFT code often warns that a k-mesh, which is shifted off Γ, lacks the crystal's symmetry. For 107 bulk crystals with that warning, the HSE06 gaps were within 0.1 eV of VASP's. Its effect on the slabs is untested. ", "warnings": ["Cu₂ZnGeSe₄'s bare levels, and so the dipole, are those of its partly filled plane, and may be far from a real surface's. So may the line-up, where the crystals hardly bond.", "The Fermi level has reached r²SCAN's own conduction band, whose carriers hold it back, so the barriers are less sure. The edges are read just behind the relaxed atoms.", "A negative barrier's size isn't reliable, since the edges were corrected after the charge had settled, and the k-mesh misses the band's extremum. It means that there is little or no barrier, and that the other is about the gap."]}, "run_times": ["structure search with the learned potential PET-MAD and D3 (56 atoms): 75 s on 16 vCPUs (AMD EPYC).", "r²SCAN+rVV10 potentials and edges of a bulk crystal in our DFT code (8 atoms): 9 s on 16 vCPUs (Intel Xeon).", "HSE06 band edges of a bulk crystal in our DFT code (8 atoms): 12 s on 16 vCPUs (AMD EPYC).", "r²SCAN+rVV10 relaxation of a slab in our DFT code, 3 runs (24 to 56 atoms): 53 to 595 s each on 16 vCPUs (Intel Xeon).", "r²SCAN+rVV10 single point of a slab in our DFT code, 3 runs (24 to 56 atoms): 36 to 284 s each on 16 vCPUs (Intel Xeon)."]}